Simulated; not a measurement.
{"formula": "AgScW2O8", "space_group": "C2/c", "property": "infrared spectrum", "method": {"name": "r²SCAN, from the harmonic vibrations at Γ and the Born charges", "program": "dft", "known_error": "In our tests of r²SCAN on 200 measured infrared and Raman lines of 41 crystals, half of the frequencies were within 1.6% and nine in ten within 7%, soft ones worst, but no intensity was compared with a measurement."}, "notes": ["By symmetry, the optical modes are 17Ag + 19Bg, seen in Raman spectra alone; and 16Au + 17Bu, seen in infrared spectra alone.", "Only a few kinds of bond are examined in naming a mode's motion, so it may also stretch others.", "The lines are at their harmonic, transverse frequencies. Stability away from Γ wasn't calculated. Intensities are areas, averaged over directions and for a mole of the formula as it's written. A relative one has the largest as 100, and is null where symmetry forbids the line. Brackets give the direction of the field that is absorbed. Only the main shares of the kinetic energy are given.", "The values leave out spin–orbit coupling.", "The remaining notes are on the crystal's structure and ground state.", "r²SCAN puts Cu's and Ag's filled d levels too high, so such a compound's gap is typically 0.8 to 1.5 eV too narrow, and can close."], "values": {"infrared_active_lines": 33, "strongest_line_cm-1": 758, "its_intensity_km_per_mol": 2995, "total_intensity_km_per_mol": 14547, "highest_polar_longitudinal_frequency_cm-1": 912, "lines": [{"frequency_cm-1": 57, "symmetry": "Ag", "relative_intensity": null, "raman_active": true, "kinetic_energy": "Ag 61%, W 29%"}, {"frequency_cm-1": 64, "symmetry": "Bg", "relative_intensity": null, "raman_active": true, "kinetic_energy": "W 54%, Ag 31%"}, {"frequency_cm-1": 74, "symmetry": "Bg", "relative_intensity": null, "raman_active": true, "kinetic_energy": "Ag 50%, W 39%"}, {"frequency_cm-1": 89, "symmetry": "Au (∥ b)", "relative_intensity": 0, "raman_active": false, "kinetic_energy": "Ag 59%, W 35%"}, {"frequency_cm-1": 90, "symmetry": "Ag", "relative_intensity": null, "raman_active": true, "kinetic_energy": "W 76%, O 23%"}, {"frequency_cm-1": 96, "symmetry": "Bu (⊥ b)", "relative_intensity": 2, "raman_active": false, "kinetic_energy": "Ag 76%"}, {"frequency_cm-1": 104, "symmetry": "Bg", "relative_intensity": null, "raman_active": true, "kinetic_energy": "Ag 46%, W 43%"}, {"frequency_cm-1": 108, "symmetry": "Ag", "relative_intensity": null, "raman_active": true, "kinetic_energy": "W 57%, Ag 22%"}, {"frequency_cm-1": 108, "symmetry": "Bu (⊥ b)", "relative_intensity": 0, "raman_active": false, "kinetic_energy": "Ag 68%, W 22%"}, {"frequency_cm-1": 115, "symmetry": "Bg", "relative_intensity": null, "raman_active": true, "kinetic_energy": "Ag 62%, W 29%"}, {"frequency_cm-1": 118, "symmetry": "Au (∥ b)", "relative_intensity": 0, "raman_active": false, "kinetic_energy": "W 68%, Ag 23%"}, {"frequency_cm-1": 145, "symmetry": "Bg", "relative_intensity": null, "raman_active": true, "kinetic_energy": "O 70%, W 25%"}, {"frequency_cm-1": 149, "symmetry": "Bu (⊥ b)", "relative_intensity": 0, "raman_active": false, "kinetic_energy": "W 58%, O 24%"}, {"frequency_cm-1": 153, "symmetry": "Ag", "relative_intensity": null, "raman_active": true, "kinetic_energy": "W 62%, O 20%, Ag 15%"}, {"frequency_cm-1": 174, "symmetry": "Au (∥ b)", "relative_intensity": 0, "raman_active": false, "kinetic_energy": "O 50%, W 48%"}, {"frequency_cm-1": 178, "symmetry": "Bg", "relative_intensity": null, "raman_active": true, "kinetic_energy": "O 42%, Sc 33%, W 24%"}, {"frequency_cm-1": 178, "symmetry": "Bu (⊥ b)", "relative_intensity": 3, "raman_active": false, "kinetic_energy": "O 67%"}, {"frequency_cm-1": 209, "symmetry": "Ag", "relative_intensity": null, "raman_active": true, "kinetic_energy": "O 59%, Sc 37%"}, {"frequency_cm-1": 218, "symmetry": "Au (∥ b)", "relative_intensity": 13, "raman_active": false, "kinetic_energy": "Sc 55%, O 25%, W 21%"}, {"frequency_cm-1": 222, "symmetry": "Bg", "relative_intensity": null, "raman_active": true, "kinetic_energy": "O 54%, W 29%"}, {"frequency_cm-1": 236, "symmetry": "Bu (⊥ b)", "relative_intensity": 1, "raman_active": false, "kinetic_energy": "O 89%"}, {"frequency_cm-1": 236, "symmetry": "Ag", "relative_intensity": null, "raman_active": true, "kinetic_energy": "O 88%"}, {"frequency_cm-1": 242, "symmetry": "Bu (⊥ b)", "relative_intensity": 24, "raman_active": false, "kinetic_energy": "O 74%, W 16%"}, {"frequency_cm-1": 244, "symmetry": "Au (∥ b)", "relative_intensity": 0, "raman_active": false, "kinetic_energy": "O 91%"}, {"frequency_cm-1": 246, "symmetry": "Ag", "relative_intensity": null, "raman_active": true, "kinetic_energy": "O 55%, Sc 26%, W 19%"}, {"frequency_cm-1": 246, "symmetry": "Bg", "relative_intensity": null, "raman_active": true, "kinetic_energy": "Sc 51%, O 46%"}, {"frequency_cm-1": 255, "symmetry": "Bu (⊥ b)", "relative_intensity": 18, "raman_active": false, "kinetic_energy": "O 83%"}, {"frequency_cm-1": 256, "symmetry": "Au (∥ b)", "relative_intensity": 0, "raman_active": false, "kinetic_energy": "O 70%, Sc 23%"}, {"frequency_cm-1": 260, "symmetry": "Bu (⊥ b)", "relative_intensity": 14, "raman_active": false, "kinetic_energy": "Sc 73%, O 19%"}, {"frequency_cm-1": 282, "symmetry": "Bg", "relative_intensity": null, "raman_active": true, "kinetic_energy": "O 97%"}, {"frequency_cm-1": 293, "symmetry": "Bg", "relative_intensity": null, "raman_active": true, "kinetic_energy": "Sc 51%, O 40%"}, {"frequency_cm-1": 294, "symmetry": "Au (∥ b)", "relative_intensity": 0, "raman_active": false, "kinetic_energy": "O 99%"}, {"frequency_cm-1": 302, "symmetry": "Bu (⊥ b)", "relative_intensity": 48, "raman_active": false, "kinetic_energy": "O 52%, Sc 46%"}, {"frequency_cm-1": 306, "symmetry": "Ag", "relative_intensity": null, "raman_active": true, "kinetic_energy": "O 92%"}, {"frequency_cm-1": 324, "symmetry": "Au (∥ b)", "relative_intensity": 5, "raman_active": false, "kinetic_energy": "O 72%, W 17%"}, {"frequency_cm-1": 327, "symmetry": "Bu (⊥ b)", "relative_intensity": 0, "raman_active": false, "kinetic_energy": "O 90%"}, {"frequency_cm-1": 327, "symmetry": "Ag", "relative_intensity": null, "raman_active": true, "kinetic_energy": "O 96%"}, {"frequency_cm-1": 341, "symmetry": "Au (∥ b)", "relative_intensity": 18, "raman_active": false, "kinetic_energy": "O 85%, W 15%"}, {"frequency_cm-1": 353, "symmetry": "Bg", "relative_intensity": null, "raman_active": true, "kinetic_energy": "O 90%"}, {"frequency_cm-1": 356, "symmetry": "Ag", "relative_intensity": null, "raman_active": true, "kinetic_energy": "O 88%"}, {"frequency_cm-1": 375, "symmetry": "Bu (⊥ b)", "relative_intensity": 8, "raman_active": false, "kinetic_energy": "O 83%"}, {"frequency_cm-1": 377, "symmetry": "Bg", "relative_intensity": null, "raman_active": true, "kinetic_energy": "O 74%, Sc 18%"}, {"frequency_cm-1": 388, "symmetry": "Ag", "relative_intensity": null, "raman_active": true, "kinetic_energy": "O 97%"}, {"frequency_cm-1": 405, "symmetry": "Bg", "relative_intensity": null, "raman_active": true, "kinetic_energy": "O 99%"}, {"frequency_cm-1": 406, "symmetry": "Au (∥ b)", "relative_intensity": 11, "raman_active": false, "kinetic_energy": "O 97%"}, {"frequency_cm-1": 429, "symmetry": "Bu (⊥ b)", "relative_intensity": 12, "raman_active": false, "kinetic_energy": "O 90%"}, {"frequency_cm-1": 434, "symmetry": "Ag", "relative_intensity": null, "raman_active": true, "kinetic_energy": "O 94%"}, {"frequency_cm-1": 436, "symmetry": "Bg", "relative_intensity": null, "raman_active": true, "kinetic_energy": "O 79%"}, {"frequency_cm-1": 451, "symmetry": "Au (∥ b)", "relative_intensity": 13, "raman_active": false, "kinetic_energy": "O 96%"}, {"frequency_cm-1": 494, "symmetry": "Bg", "relative_intensity": null, "raman_active": true, "kinetic_energy": "O 98%", "motion": "stretches W–O"}, {"frequency_cm-1": 511, "symmetry": "Au (∥ b)", "relative_intensity": 6, "raman_active": false, "kinetic_energy": "O 97%", "motion": "stretches W–O"}, {"frequency_cm-1": 527, "symmetry": "Bu (⊥ b)", "relative_intensity": 56, "raman_active": false, "kinetic_energy": "O 91%", "motion": "stretches W–O"}, {"frequency_cm-1": 548, "symmetry": "Ag", "relative_intensity": null, "raman_active": true, "kinetic_energy": "O 99%", "motion": "stretches W–O"}, {"frequency_cm-1": 563, "symmetry": "Bu (⊥ b)", "relative_intensity": 57, "raman_active": false, "kinetic_energy": "O 98%", "motion": "stretches W–O"}, {"frequency_cm-1": 604, "symmetry": "Ag", "relative_intensity": null, "raman_active": true, "kinetic_energy": "O 92%", "motion": "stretches W–O"}, {"frequency_cm-1": 651, "symmetry": "Bg", "relative_intensity": null, "raman_active": true, "kinetic_energy": "O 97%", "motion": "stretches W–O"}, {"frequency_cm-1": 659, "symmetry": "Au (∥ b)", "relative_intensity": 4, "raman_active": false, "kinetic_energy": "O 96%", "motion": "stretches W–O"}, {"frequency_cm-1": 672, "symmetry": "Bg", "relative_intensity": null, "raman_active": true, "kinetic_energy": "O 92%", "motion": "stretches W–O"}, {"frequency_cm-1": 674, "symmetry": "Bu (⊥ b)", "relative_intensity": 6, "raman_active": false, "kinetic_energy": "O 96%", "motion": "stretches W–O"}, {"frequency_cm-1": 678, "symmetry": "Au (∥ b)", "relative_intensity": 49, "raman_active": false, "kinetic_energy": "O 95%", "motion": "stretches W–O"}, {"frequency_cm-1": 690, "symmetry": "Ag", "relative_intensity": null, "raman_active": true, "kinetic_energy": "O 96%", "motion": "stretches W–O"}, {"frequency_cm-1": 758, "symmetry": "Bu (⊥ b)", "relative_intensity": 100, "raman_active": false, "kinetic_energy": "O 90%", "motion": "stretches W–O"}, {"frequency_cm-1": 761, "symmetry": "Bg", "relative_intensity": null, "raman_active": true, "kinetic_energy": "O 90%", "motion": "stretches W–O"}, {"frequency_cm-1": 768, "symmetry": "Ag", "relative_intensity": null, "raman_active": true, "kinetic_energy": "O 89%", "motion": "stretches W–O"}, {"frequency_cm-1": 873, "symmetry": "Au (∥ b)", "relative_intensity": 11, "raman_active": false, "kinetic_energy": "O 96%", "motion": "stretches W–O"}, {"frequency_cm-1": 875, "symmetry": "Bg", "relative_intensity": null, "raman_active": true, "kinetic_energy": "O 99%", "motion": "stretches W–O"}, {"frequency_cm-1": 887, "symmetry": "Au (∥ b)", "relative_intensity": 3, "raman_active": false, "kinetic_energy": "O 96%", "motion": "stretches W–O"}, {"frequency_cm-1": 887, "symmetry": "Bu (⊥ b)", "relative_intensity": 0, "raman_active": false, "kinetic_energy": "O 96%", "motion": "stretches W–O"}, {"frequency_cm-1": 908, "symmetry": "Ag", "relative_intensity": null, "raman_active": true, "kinetic_energy": "O 97%", "motion": "stretches W–O"}]}, "structure": {"cell": {"a": 9.889, "b": 11.851, "c": 5.044, "beta": 90.28}, "sites": [["Ag", "4e", 0, 0.1498, 0.25], ["Sc", "4e", 0, 0.6675, 0.25], ["W", "8f", 0.246, 0.4111, 0.2594], ["O", "8f", 0.1197, 0.3279, 0.0941], ["O", "8f", 0.135, 0.1932, 0.638], ["O", "8f", 0.138, 0.4387, 0.5722], ["O", "8f", 0.1575, 0.0398, 0.0387]], "relaxed_in": "r²SCAN", "starting_structure": "a guess, made by putting other elements into another crystal's structure, and relaxing or resizing it with learned potentials"}, "ground_state": {"method": "r²SCAN", "program": "dft", "energy_above_hull_meV_per_atom": 0, "magnetic_order": "none"}, "notes_on_the_results": {"notes": ["The Born charges, as means over directions and each element's atoms, are 1.36 for Ag, 5.00 for Sc, 6.29 for W and −2.37 for O. A line's dipole needn't follow from the mean Born charges, since their principal values run from −4.70 to −0.91 for O."]}, "run_times": {"this_property": ["r²SCAN DFPT Γ-point phonons, permittivity and Born charges with their ground state (24 atoms, 54 k-points, further k-points of its own for the field's response): 90 s on 16 vCPUs (Intel Xeon)."]}}